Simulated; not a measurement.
{"material": "amorphous Si₆₀Y₄₀ oxynitride with 38% N", "family": "silicate, aluminate and oxynitride glasses", "design": {"Al": 0, "Mg": 0, "Sr": 0, "La": 0, "Y": 40, "Sc": 0, "Ta": 0, "Ti": 0, "nitrogen": 38}, "nominal_atomic_percent": {"Si": 23.88, "Y": 15.92, "O": 37.32, "N": 22.88}, "method": "One small cell of this glass, which a learned potential quenched from the melt. r²SCAN in the DFT code relaxed the atoms without spin, in a cell whose volume the potential had set, and HSE06 was run on the result. A gap lies between a cell's highest filled and lowest empty levels at Γ, so tail and defect states count. The formation energy is from the elements' crystals and O₂ and N₂ molecules, with no correction. The quench is many orders of magnitude faster than any real melt's, and the glass has no hydrogen or pores, so a deposited film may be denser or lighter. This composition may crystallise, unmix or lose nitrogen when it is really melted.", "check_against_measurements": "None of these values has been checked against measurements.", "atoms_in_the_cell": {"N": 18, "O": 30, "Si": 18, "Y": 14}, "shows_crystalline_order": false, "formation_energy_ev_per_atom": -2.558, "r2scan_gap_ev": 3.67, "hse06_gap_ev": 4.549, "relaxation": {"converged": true, "steps": 10, "energy_change_ev": -0.102, "largest_force_left_ev_per_angstrom": 0.038}, "structure_from_the_learned_potential": {"cubic_cell_side_angstrom": 10.12, "positions_angstrom": {"N": [[1.081, 6.128, 2.009], [2.386, 3.552, 2.163], [7.708, 9.026, 3.917], [6.469, 8.328, 7.867], [5.776, 5.715, 7.439], [3.958, 5.854, 1.594], [1.008, 6.017, 7.464], [1.027, 3.115, 8.269], [9.923, 8.582, 7.261], [4.736, 9.282, 4.171], [7.325, 1.237, 6.286], [4.384, 0.604, 6.545], [4.046, 7.933, 6.691], [8.582, 6.113, 3.402], [5.88, 7.427, 2.6], [2.098, 5.418, 9.933], [9.733, 7.032, 9.77], [2.117, 9.206, 5.558]], "O": [[3.164, 4.463, 7.652], [2.178, 9.806, 2.345], [1.892, 1.814, 4.031], [4.798, 7.884, 9.902], [6.86, 6.212, 9.696], [6.361, 7.23, 5.349], [4.479, 2.018, 2.795], [9.882, 9.365, 1.816], [0.359, 0.939, 6.318], [2.131, 0.094, 8.055], [8.101, 3.642, 2.388], [9.032, 1.587, 8.891], [1.116, 0.877, 0.152], [0.617, 4.722, 4.317], [6.015, 4.845, 3.318], [4.034, 6.08, 4.347], [8.477, 6.369, 7.427], [7.35, 8.862, 0.092], [7.638, 4.02, 5.053], [9.251, 1.587, 3.937], [4.306, 0.459, 0.641], [5.251, 3.129, 0.368], [1.891, 8.287, 0.386], [7.783, 4.005, 8.417], [6.646, 1.343, 1.625], [9.876, 3.012, 0.636], [6.071, 0.948, 8.605], [0.508, 7.387, 4.387], [3.608, 3.39, 4.836], [5.162, 2.939, 7.054]], "Si": [[1.067, 6.77, 0.382], [5.085, 1.748, 1.279], [7.294, 5.51, 8.195], [1.677, 4.727, 8.353], [9.929, 7.038, 8.097], [5.591, 7.326, 6.854], [0.353, 2.152, 9.512], [3.119, 2.717, 3.422], [1.172, 9.658, 1.076], [4.921, 6.043, 2.943], [7.66, 4.681, 3.534], [6.128, 8.335, 4.028], [0.188, 6.039, 3.476], [3.859, 9.355, 5.651], [1.118, 9.7, 6.902], [5.815, 1.448, 7.037], [2.454, 5.084, 1.559], [6.369, 7.82, 9.476]], "Y": [[7.186, 1.091, 3.921], [8.223, 7.907, 1.831], [5.345, 4.48, 5.562], [2.791, 2.327, 6.66], [9.002, 2.682, 6.559], [4.017, 8.672, 1.833], [2.313, 6.752, 5.709], [4.51, 5.04, 9.486], [0.672, 10.097, 4.001], [8.016, 9.925, 8.153], [8.627, 7.548, 5.412], [0.218, 3.082, 2.808], [7.65, 2.828, 0.267], [4.184, 9.688, 8.633]]}}, "structure_relaxed_by_dft": {"cubic_cell_side_angstrom": 10.12, "positions_angstrom": {"N": [[1.058, 6.131, 2.008], [2.386, 3.576, 2.18], [7.714, 9.025, 3.914], [6.492, 8.32, 7.855], [5.781, 5.722, 7.434], [3.947, 5.884, 1.601], [1.01, 6.006, 7.471], [1.1, 3.102, 8.304], [9.937, 8.566, 7.236], [4.748, 9.28, 4.17], [7.308, 1.218, 6.274], [4.4, 0.594, 6.561], [4.041, 7.941, 6.691], [8.573, 6.127, 3.4], [5.895, 7.423, 2.606], [2.088, 5.428, 9.945], [9.726, 7.062, 9.773], [2.129, 9.214, 5.553]], "O": [[3.186, 4.508, 7.673], [2.177, 9.79, 2.369], [1.851, 1.803, 3.957], [4.798, 7.831, 9.878], [6.877, 6.21, 9.698], [6.349, 7.248, 5.344], [4.475, 1.994, 2.79], [9.886, 9.36, 1.841], [0.353, 0.906, 6.315], [2.143, 0.114, 8.045], [8.104, 3.647, 2.379], [9.064, 1.59, 8.865], [1.087, 0.857, 0.173], [0.602, 4.733, 4.3], [6.007, 4.847, 3.324], [4.024, 6.062, 4.344], [8.483, 6.357, 7.43], [7.31, 8.857, 0.116], [7.618, 4.024, 5.033], [9.231, 1.64, 4.049], [4.319, 0.455, 0.63], [5.23, 3.133, 0.356], [1.893, 8.293, 0.391], [7.757, 4.001, 8.42], [6.644, 1.36, 1.621], [9.874, 3.012, 0.626], [6.082, 0.964, 8.613], [0.489, 7.405, 4.387], [3.606, 3.32, 4.842], [5.16, 2.937, 7.07]], "Si": [[1.062, 6.785, 0.385], [5.086, 1.754, 1.269], [7.294, 5.51, 8.194], [1.692, 4.728, 8.368], [9.933, 7.032, 8.096], [5.583, 7.324, 6.851], [0.37, 2.149, 9.514], [3.112, 2.697, 3.406], [1.177, 9.649, 1.099], [4.922, 6.052, 2.944], [7.652, 4.69, 3.514], [6.132, 8.334, 4.02], [0.174, 6.056, 3.481], [3.865, 9.363, 5.642], [1.13, 9.693, 6.905], [5.816, 1.45, 7.052], [2.448, 5.099, 1.569], [6.369, 7.812, 9.462]], "Y": [[7.18, 1.09, 3.893], [8.227, 7.904, 1.825], [5.341, 4.468, 5.561], [2.852, 2.327, 6.727], [9.009, 2.614, 6.433], [4.017, 8.668, 1.838], [2.305, 6.778, 5.717], [4.5, 5.099, 9.496], [0.666, 10.083, 4.022], [8.02, 9.94, 8.166], [8.609, 7.543, 5.413], [0.228, 3.086, 2.791], [7.657, 2.828, 0.242], [4.188, 9.671, 8.633]]}}, "run_times": ["a learned potential's quench at 7 K/ps in LAMMPS, 4 melts to a run, 4 runs (402 atoms): 4,050 to 4,111 s each on 4 vCPUs (AMD EPYC).", "a learned potential's quench of 6 small cells in LAMMPS (83 atoms): 381 s on 4 vCPUs (AMD EPYC).", "r²SCAN relaxation, 6 runs (80 to 83 atoms): 24 to 55 s each on 16 vCPUs (AMD EPYC).", "r²SCAN single point, 6 runs (80 to 83 atoms): 4 to 8 s each on 16 vCPUs (AMD EPYC).", "HSE06 single point, 6 runs (80 to 83 atoms): 12 to 21 s each on 16 vCPUs (AMD EPYC)."]}